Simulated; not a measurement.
{"film": "amorphous In–Ga–Zn oxide (In:Ga:Zn = 2:3:1)", "defect": "an added O₂ molecule", "series": "O₂ molecules in amorphous In–Ga–Zn oxide (In:Ga:Zn = 2:3:1), from site to site", "method": "Plane-wave PAW DFT in our DFT code, at the one k-point (¼, ¼, ¼) and at the film's own fixed lattice. r²SCAN found the structures, with the middle of a smooth cutoff at 330 eV in the searches and then at 540 eV. HSE06, DD-PBE0 and HISS are single points at those structures, at 510 eV. DD-PBE0 has 1/ε∞ = 0.282 of exact exchange, by the film's calculated ε∞, and HISS is a double range-separated hybrid. An even number of electrons was relaxed without spin, and then tested for a lower magnetic state in r²SCAN, but not in the hybrids. \"HSE06, relaxed\" is no single point, but has each structure converged again in HSE06. At each charge DFT relaxed starting structures about the site. Where a first round of those gave a form of the wanted sort, with an even number of electrons, a learned potential proposed more. The lowest form of that sort was taken, which needn't be the lowest in the cell. Where hops were searched, it then settled, step by step, into any lower minimum that it reaches with its charge kept, either over less than 0.2 eV or, if that minimum is no hop away, by a way no higher than its lowest hop. The film wasn't annealed about it. The two added O stay bonded: as a molecule at 0, a superoxide at −1 and a peroxide at −2. Unlike other even forms, the molecule was relaxed with spin, as a triplet, and has to keep at least 1.4 of its spin of 2 on its own atoms. Two separate added O may lie lower, and so may the charge −4, as two oxide ions. The first starts lay within about 3.5 Å of the chosen O, and were followed wherever they relaxed to. No dispersion correction was added, which would lower a molecule's energy in the film. Its turning and rattling are treated as harmonic vibrations, which is crude in a wide void. A hop moves the defect by over 1.5 Å, or changes which anions are bonded to each other. It keeps its charge all the way, and in r²SCAN has a barrier back of at least 0.15 eV. Ways on which the charge leaves for a band weren't aimed at, and don't count. A hop may only cross the void that it's in, and leaving that can take several times as much, so the lowest doesn't show how mobile it is. It starts beside its cell's widest void, so the barriers to leaving that are probably higher than those between narrower places. Only the triplet's moves to other voids were aimed at, and at most sites only to those in which the molecule has at least 1.6 of its spin. That shuts out narrow voids, and any where it shares its spin with the film's O. A way counts if it keeps 1.4 at every minimum, though it may have less at a saddle. Splitting, or bonding to the film's O as a singlet, may be easier. A hop's barrier is r²SCAN's highest saddle over the start, with no zero-point energy or correction for images. Where it has several, those within 0.1 eV of that one were tested too, and some lower ones, as where its prefactor is large. Its rate adds the waiting time over any of them that lengthens the wait by a quarter or more in some method. An untested one may still be the slowest. A rate is along that one way, and counts no time in any minimum but the start. A hop's end may fall further. A single hop may be undone, so these aren't the activation energies of diffusion. Climbing-image nudged elastic bands (NEBs) ran towards the likeliest neighbouring minima. A saddle was sought at each hump, and any that converged was relaxed down both sides, until saddles, or NEBs with no hump, joined the two ends, or a few rounds had run. The lowest hops found are given, with each sort of end in turn. Rates are from harmonic transition-state theory with quantum modes and no thermal expansion, times Skodje and Truhlar's tunnelling factor for a parabolic barrier. A prefactor is one saddle's rate divided by exp(−barrier/kT), so it includes the zero-point energy, which the barrier leaves out. Every method's rate has r²SCAN's prefactor, in which any other mode within 15 cm⁻¹ of zero counts as 15. The modes are the whole cell's, at the lower cutoff. Structures and charges are r²SCAN's. A way that was still unjoined after a few rounds of NEBs was dropped, unless those put it under every joined hop, in which case more were run. In, Ga and Zn count as bonded to O, F or N within 2.65, 2.35 and 2.5 Å, and to Cl within 0.35 more. Two anions are bonded within 2.1 Å, or 2.3 with Cl. A metal's count of O leaves out an added O₂. Its bond to O is broken or made if it passes that length by 0.15 Å on both sides.", "film's_making": "The film is modelled by 8 cubic, periodic and stoichiometric cells of 174 atoms, with no surface and no hydrogen of their own. A learned potential cooled each from a melt, at 10 K/ps from 1,900 to 700 K, at no pressure. r²SCAN relaxed the cells to zero pressure, though a cube keeps a shear stress of about 1 GPa, and aged them: it put a vacancy (neutral, and +2) or a proton at each O, or a hydride beside each metal atom, relaxed, undid that and relaxed again, and kept any form that was over 0.04 eV lower with no O–O or metal–metal bond. A wider search can still find lower ones. A sputtered or ALD film isn't made so, and its structure may differ.", "known_errors": "At 14 sites of seven such defects in two compositions, r²SCAN's search was repeated with about twice the starts and paths. Two, of F and Cl in an O's place, found lower starts and hadn't ended. Of the others' 14 lowest barriers, eight stayed within 0.05 eV, and six fell, by 3 to 23%, so a lower hop is often missed. Converged again in cells four times as large, in r²SCAN at the lower cutoff, 13 barriers moved by 0.06 eV (root mean square; 4% of their mean), and one of them by about 20%. Another, which moves 26 atoms, didn't converge there. At the same structures, 94 r²SCAN barriers, none of them O₂'s, differed in VASP by 0.05 eV (root mean square; 4% of their mean), and the oxide ion's by 9%. Against the RPA at the same structures, 131 barriers of F, Cl, N₂ and the oxide ion differed by 8% in r²SCAN, 4% in HSE06, 5% in DD-PBE0 and 14% in HISS (root mean squares, over their mean of 1.3 eV). These defects' prefactors weren't tested, and nor was the harmonic approximation.", "lab_check": "We know of no measured barrier or rate that is surely this defect's, so these values are unchecked.", "cell": {"atoms": "In24 Ga36 Zn12 O102", "side_Å": 13.03, "film's_density_g/cm³": 5.81}, "site": "cell 1, site 120, an O that was chosen beside its cell's widest void", "charges": [{"charge": "0", "start": {"it_is": "a triplet O₂ molecule", "bonds": ["O–O at 1.204 Å"], "its_anions": [{"atom": "O", "its_metals_(and_how_many_O_each_has)": "none", "Bader_charge_e": -0.02, "spin": 0.96}, {"atom": "O", "its_metals_(and_how_many_O_each_has)": "none", "Bader_charge_e": -0.07, "spin": 0.92}]}, "other_charges'_lowest_forms,_with_electrons_at_the_conduction_edge": {"−1": {"away_Å": 5.9, "over_this_start,_with_that_move_but_no_barrier_eV": {"r²SCAN": -0.15, "HSE06": -0.3, "DD-PBE0": -0.75, "HISS": -0.82, "HSE06, relaxed": -0.37}}, "−2": {"away_Å": 5.8, "over_this_start,_with_that_move_but_no_barrier_eV": {"r²SCAN": -1.19, "HSE06": -1.54, "DD-PBE0": -2.41, "HISS": -2.5, "HSE06, relaxed": -1.6}}}, "search": "12 relaxations at neighbouring places, 11 NEBs and 5 saddles, some of which may be the same", "hops": [{"hop": "O₂ moves to another place", "its_move_Å": 5.38, "saddles_on_the_way": 2, "film's_change": {"furthest_move": "O by 5.93 Å", "move_over_0.5_Å": "5 O", "bonds_broken": "1 Ga–O"}, "saddle": {"its_unstable_mode_moves_most": "O", "bonds": ["O–O at 1.255 Å"], "its_anions": [{"atom": "O", "its_metals_(and_how_many_O_each_has)": "Ga at 2.27 Å (4 O)", "Bader_charge_e": -0.15, "spin": 0.79}, {"atom": "O", "its_metals_(and_how_many_O_each_has)": "Ga at 2.27 Å (4 O)", "Bader_charge_e": -0.15, "spin": 0.81}], "moving_O's_metals": "Ga at 2.27 Å (4 O)", "atoms_within_3.5_Å_of_the_moving_O_xyz": "O 0.00 0.00 0.00; O -0.63 -1.04 0.32; O 1.82 -0.41 1.24; Ga -1.10 -0.68 -1.87; O -1.77 0.96 -1.20; O -1.08 0.30 2.17; O 0.25 -1.91 -1.73; Ga 0.50 -0.74 2.46; In 2.18 -1.42 -0.80; In -1.99 1.71 0.76; O 1.74 0.25 -2.14; O 2.18 2.62 -0.10; Ga 2.86 1.48 -1.35", "imaginary_wavenumber_cm⁻¹": 114}, "end": {"it_is": "a triplet O₂ molecule", "bonds": ["O–O at 1.218 Å"], "its_anions": [{"atom": "O", "its_metals_(and_how_many_O_each_has)": "In at 2.53 Å (5 O)", "Bader_charge_e": -0.07, "spin": 0.88}, {"atom": "O", "its_metals_(and_how_many_O_each_has)": "Zn at 2.42 Å (4 O)", "Bader_charge_e": -0.13, "spin": 0.82}]}, "end_over_the_start_eV": {"r²SCAN": 0.67, "HSE06": 0.77, "DD-PBE0": 0.78, "HISS": 0.79}, "barrier_eV": {"r²SCAN": 2.48, "HSE06": 2.7, "DD-PBE0": 2.73, "HISS": 2.85, "HSE06, relaxed": 2.68}, "barrier's_range_across_methods": {"eV": 0.37, "percent_of_their_mean": 14}, "zero-point_change_eV": 0.03, "rates": {"100 °C": {"prefactor_THz": 0.41, "log10_of_the_rate_per_second": {"r²SCAN": -21.9, "HSE06": -24.9, "DD-PBE0": -25.2, "HISS": -26.9, "HSE06, relaxed": -24.6}, "range_in_decades": 5.0}, "250 °C": {"prefactor_THz": 0.42, "log10_of_the_rate_per_second": {"r²SCAN": -12.3, "HSE06": -14.4, "DD-PBE0": -14.7, "HISS": -15.9, "HSE06, relaxed": -14.2}, "range_in_decades": 3.6}, "400 °C": {"prefactor_THz": 0.42, "log10_of_the_rate_per_second": {"r²SCAN": -7.0, "HSE06": -8.6, "DD-PBE0": -8.8, "HISS": -9.7, "HSE06, relaxed": -8.5}, "range_in_decades": 2.8}}, "notes": ["At the end, relaxing in HSE06 led to another structure, with a move of 0.8 Å, so that has no value."]}], "notes": ["In r²SCAN, HSE06, DD-PBE0, HISS and relaxed HSE06, another charge's lowest form lies under the top of every hop that was found, so it may sooner change its charge in a film that has free electrons. Doing so in place may take more."]}], "note_on_the_runs": "A run of rough relaxations has up to four, with the time of all and the steps of the longest.", "run_times": ["rough r²SCAN relaxations of a search, in our DFT code, 3 runs (176 atoms): 875 to 3,230 s each on 8 vCPUs (AMD EPYC 9755, Intel Xeon).", "rough r²SCAN bands, with their saddles and descents, in our DFT code, 11 runs (176 atoms): 1,204 to 11,884 s each on 8 vCPUs (AMD EPYC, AMD EPYC 9755, Intel Xeon).", "r²SCAN saddle search and single point, in our DFT code (176 atoms): 693 s on 16 vCPUs (Intel Xeon).", "single points in HSE06, DD-PBE0, HISS, with the search for lower states, in our DFT code, 2 runs (176 atoms): 160 to 335 s each on one H100.", "HSE06 saddle search and single point, in our DFT code (176 atoms): 92 s on one H100.", "r²SCAN relaxation and single point, in our DFT code (176 atoms): 1,689 s on 16 vCPUs (Intel Xeon).", "HSE06 relaxation and single point, in our DFT code (176 atoms): 89 s on one H100.", "the whole cell's rough r²SCAN force constants, by finite differences, in our DFT code, 2 runs (176 atoms): 317 to 319 s each on one H100."]}